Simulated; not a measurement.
{"material": "P6₃/mmc InSe(0001) on F-43m CdS(111)A", "family": "junctions of semiconductors and insulators", "design": {"substrate": "CdS F-43m", "film": "InSe", "fit": 1}, "method": "One abrupt interface between two stoichiometric slabs in vacuum, at 0 K, with the film strained to the substrate. Indices are on the axes of each space group's standard setting. Each crystal was relaxed beforehand in r²SCAN+rVV10 in VASP. The learned potential PET-MAD ranked its faces and endings, and with D3 chose the arrangement, and but for magnetic metals and some other magnets set the film's thinning and inner displacements and each slab's far face, which DFT holds as they are. r²SCAN+rVV10 in our DFT code (PAW, 480 eV, dipole correction) relaxed up to 6 Å on each side of the interface, and the same atoms of each slab alone, for up to three pairs of endings. The values are those of the pair with the highest work of separation less the cost of its two cuts, which is the potential's less what the bare slabs gain in DFT. Band edges are those of the unstrained bulk crystals in HSE06, plus any spin–orbit shift from r²SCAN in VASP, lined up by the atoms' potentials in each slab's middle, and followed to the interface along any field there.", "check_against_measurements": {"summary": "The valence offsets were compared with published measurements on 103 pairs, whatever face was measured, and the conduction offsets on 40, many of them derived from measured gaps. They were 0.91 and 0.93 eV off (root mean square). Half of the valence offsets were within 0.38 eV, but 19 missed by over 1 eV, and the worst by 3.9 eV. Sorted afterwards, those with a face that is said to be made neutral by a partly filled plane, or with a warning of a field, did no better than predicting no change, and those with a gap of over 6 eV were about 1.2 eV off. The work and the dipole are unchecked. About a fifth of the library was added after this comparison: most of its magnets, ordered alloys and semimetals, every crystal of over 24 atoms, and those with Pr, Nd or a noble gas.", "properties": {"valence offset": {"bar": "missed, with a mean error in a change of 0.92 eV, against a bar of 0.35 and 1.76 for predicting no change", "least_change_taken_as_resolved": "0.95 eV"}, "conduction offset": {"bar": "missed, with a mean error in a change of 0.70 eV, against a bar of 0.35 and 1.42 for predicting no change", "least_change_taken_as_resolved": "0.95 eV"}}}, "known_limit": "Our DFT code often warns that a k-mesh, which is shifted off Γ, lacks the crystal's symmetry. For 107 bulk crystals with that warning, the HSE06 gaps were within 0.1 eV of VASP's. Its effect on the slabs is untested.", "warnings": ["Nothing tests how far the two crystals would react in time, or whether this interface could be grown. Other faces, endings or oxygen contents can give very different values."], "caution": "Some of these results are doubtful; see the notes after them.", "substrate": {"formula": "CdS", "space_group": "F-43m", "lattice_lengths_A": [5.862, 5.862, 5.862], "face": "(111)A", "cells_in_the_ending": 4, "outer_planes_before_relaxing": "Cd₃, S₄ at 0.8 Å", "on_the_relaxed_bare_face": "each element's outermost atom lies at a depth of 0.0 Å for Cd and 0.1 Å for S", "hse06_gap_eV": 2.11, "r2scan_rvv10_gap_without_spin_orbit_coupling_eV": 1.5, "spin_orbit_coupling_included": true, "bare_ionisation_energy_eV": 5.9, "bare_electron_affinity_eV": 3.79}, "film": {"formula": "InSe", "space_group": "P6_3/mmc", "lattice_lengths_A": [4.026, 4.026, 16.911], "face": "(0001)", "cells_in_the_ending": 1, "outer_planes_before_relaxing": "Se, In at 1.3 Å", "on_the_relaxed_bare_face": "each element's outermost atom lies at a depth of 0.0 Å for Se and 1.2 Å for In", "note": "The lattice lengths are the unstrained crystal's, and the bare levels the strained film's.", "hse06_gap_eV": 1.12, "r2scan_rvv10_gap_without_spin_orbit_coupling_eV": 0.81, "spin_orbit_coupling_included": true, "bare_ionisation_energy_eV": 5.73, "bare_electron_affinity_eV": 4.61}, "fit": "4 cells of InSe(0001) on 4 of CdS(111)A, with [2-1-10] along [10-1], in 59.5 Å² and 104 atoms; the film is strained by +3.0% and +3.0% in the plane and −1.9% along its normal", "values": {"valence_offset_eV": -0.22, "conduction_offset_eV": -1.21, "work_of_separation_J_per_m2": 0.37, "shortest_distance_across_A": 3.03, "interface_dipole_eV": -0.39, "alignment": "staggered (type II), with the lower conduction edge in InSe and the higher valence edge in CdS"}, "standard_errors": {}, "definitions": {"valence_offset_eV": "The film's valence edge less the substrate's.", "conduction_offset_eV": "The film's conduction edge less the substrate's.", "work_of_separation_J_per_m2": "The energy to part the interface into two relaxed slabs, with the film still strained.", "shortest_distance_across_A": "The shortest distance between an atom of the substrate and one of the film.", "interface_dipole_eV": "How far joining raises the film's levels against the substrate's, from where a common vacuum level puts them."}, "search": ["the learned potential PET-MAD, with D3's dispersion, relaxed 32 placings of 2 pairs of endings, and has a work of separation of 0.41 J/m² for this one", "CdS(111)A is made neutral by a partly filled outer plane, and ends, before relaxing and in 4 cells of its face, in Cd₃, S₄ at 0.8 Å", "InSe ends, before relaxing and in one cell of its face, in Se, In at 1.3 Å"], "other_endings": ["in the same DFT with CdS ending in S, Cd₄ at 2.5 Å, which ranks 0.36 J/m² behind: valence offset +1.38 eV, conduction offset +0.39 eV, dipole +0.48 eV and work of separation 0.12 J/m², with a bare ionisation energy of 6.64 eV for CdS and Se–S nearest across (its joined cell's furthest atom, of S, moved 1.26 Å; less sure, for a rearranged joined cell and a rearranged bare slab)"], "bonding": "shortest distance across 3.03 Å (Se–Cd, the film's atom first); contacts within 1.17 times their covalent radii and 0.7 Å of both atoms' shortest: Se–Cd 5.0 per nm² at 3.03–3.04 Å", "structure": {"cell_A": [[8.29, 0.0, 0.0], [-4.145, 7.179, 0.0], [0.0, 0.0, 60.48]], "symbols": "Cd S S S S Cd Cd Cd Cd S S S S Cd Cd Cd Cd S S S S Cd Cd Cd Cd S S S S Cd Cd Cd Cd S S S S Cd Cd Cd Cd S S S S Cd Cd Cd Cd S S S S Cd Cd Cd Se In In Se Se In In Se Se In In Se Se In In Se Se In In Se Se In In Se Se In In Se Se In In Se Se In In Se Se In In Se Se In In Se Se In In Se", "substrate_atoms": 56, "positions_from_the_learned_potential_A": [[2.06, 1.18, 7.1], [2.07, 5.98, 7.92], [4.05, 2.34, 8.06], [-2.07, 6.07, 8.09], [0.08, 2.34, 8.09], [3.98, 7.07, 9.03], [6.21, 3.57, 8.72], [0.17, 7.08, 9.03], [2.07, 3.78, 9.02], [4.14, 7.18, 11.54], [6.22, 3.59, 11.33], [0.0, 7.18, 11.53], [2.07, 3.6, 11.53], [2.07, 1.2, 12.31], [-0.0, 4.79, 12.31], [6.22, 1.2, 12.31], [4.15, 4.79, 12.31], [2.07, 1.2, 14.85], [-0.0, 4.79, 14.85], [6.22, 1.2, 14.85], [4.15, 4.79, 14.85], [4.15, 2.39, 15.7], [2.07, 5.98, 15.7], [-0.0, 2.39, 15.7], [-2.07, 5.98, 15.7], [4.15, 2.39, 18.24], [2.07, 5.98, 18.24], [-0.0, 2.39, 18.24], [-2.07, 5.98, 18.24], [-2.07, 3.59, 19.08], [-0.0, 0.0, 19.08], [2.07, 3.59, 19.08], [4.15, 0.0, 19.08], [-2.07, 3.59, 21.62], [-0.0, 0.0, 21.62], [2.07, 3.59, 21.62], [4.15, 0.0, 21.62], [0.0, 4.79, 22.47], [2.07, 1.2, 22.47], [4.15, 4.79, 22.47], [6.22, 1.2, 22.47], [0.01, 4.79, 25.01], [2.08, 1.2, 24.98], [4.16, 4.8, 24.98], [6.24, 1.2, 24.98], [2.1, 6.0, 25.88], [4.16, 2.4, 25.78], [-2.08, 6.0, 25.88], [0.02, 2.37, 25.88], [2.27, 6.1, 28.39], [4.17, 2.41, 28.34], [-2.23, 6.1, 28.39], [0.02, 2.2, 28.4], [-1.92, 3.68, 28.65], [0.02, 7.05, 28.65], [1.97, 3.68, 28.64], [2.12, 3.62, 53.38], [0.05, 2.42, 52.18], [0.04, 2.41, 49.38], [2.12, 3.61, 48.18], [0.04, 2.42, 45.08], [2.12, 3.61, 43.88], [2.11, 3.61, 41.08], [0.04, 2.41, 39.88], [2.11, 3.61, 36.79], [0.04, 2.41, 35.59], [0.04, 2.35, 32.79], [2.11, 3.62, 31.63], [-2.03, 3.62, 53.38], [4.19, 2.42, 52.18], [4.19, 2.41, 49.38], [-2.03, 3.61, 48.18], [4.19, 2.42, 45.08], [-2.03, 3.61, 43.88], [-2.03, 3.61, 41.08], [4.19, 2.41, 39.88], [-2.03, 3.61, 36.79], [4.18, 2.42, 35.61], [4.18, 2.42, 32.81], [-2.03, 3.62, 31.63], [4.19, 0.03, 53.38], [-2.03, 6.01, 52.18], [-2.03, 6.0, 49.38], [4.19, 0.02, 48.18], [-2.03, 6.01, 45.08], [4.19, 0.02, 43.88], [4.19, 0.02, 41.08], [-2.03, 6.0, 39.88], [4.19, 0.02, 36.79], [-2.04, 6.01, 35.59], [-2.09, 6.04, 32.79], [4.18, 0.02, 31.63], [0.05, 0.03, 53.38], [2.12, 6.01, 52.18], [2.12, 6.0, 49.38], [0.04, 0.02, 48.18], [2.12, 6.01, 45.08], [0.04, 0.02, 43.88], [0.04, 0.02, 41.08], [2.11, 6.0, 39.88], [0.04, 0.02, 36.79], [2.12, 6.01, 35.59], [2.17, 6.04, 32.79], [0.04, 0.03, 31.48]], "relaxed_positions_A": [[2.06, 1.18, 7.1], [2.07, 5.98, 7.92], [4.05, 2.34, 8.06], [-2.07, 6.07, 8.09], [0.08, 2.34, 8.09], [3.98, 7.07, 9.03], [6.21, 3.57, 8.72], [0.17, 7.08, 9.03], [2.07, 3.78, 9.02], [4.14, 7.18, 11.54], [6.22, 3.59, 11.33], [0.0, 7.18, 11.53], [2.07, 3.6, 11.53], [2.07, 1.2, 12.31], [0.0, 4.79, 12.31], [6.22, 1.2, 12.31], [4.15, 4.79, 12.31], [2.07, 1.2, 14.85], [0.0, 4.79, 14.85], [6.22, 1.2, 14.85], [4.15, 4.79, 14.85], [4.15, 2.39, 15.7], [2.07, 5.98, 15.7], [0.0, 2.39, 15.7], [-2.07, 5.98, 15.7], [4.15, 2.39, 18.24], [2.07, 5.98, 18.24], [0.0, 2.39, 18.24], [-2.07, 5.98, 18.24], [-2.07, 3.59, 19.08], [0.0, 0.0, 19.08], [2.07, 3.59, 19.08], [4.15, 0.0, 19.08], [-2.07, 3.59, 21.62], [0.0, 0.0, 21.62], [2.07, 3.59, 21.62], [4.15, 0.0, 21.62], [0.0, 4.79, 22.47], [2.07, 1.2, 22.47], [4.15, 4.79, 22.47], [6.22, 1.2, 22.47], [0.01, 4.79, 25.03], [2.08, 1.2, 24.99], [4.16, 4.8, 24.99], [6.23, 1.2, 24.99], [2.11, 6.0, 25.88], [4.16, 2.4, 25.78], [-2.08, 6.0, 25.88], [0.02, 2.37, 25.88], [2.27, 6.1, 28.42], [4.17, 2.4, 28.36], [-2.24, 6.11, 28.42], [0.02, 2.2, 28.42], [-1.92, 3.68, 28.61], [0.02, 7.04, 28.61], [1.97, 3.67, 28.6], [2.12, 3.62, 53.36], [0.04, 2.42, 52.16], [0.04, 2.41, 49.36], [2.11, 3.61, 48.16], [0.04, 2.42, 45.06], [2.11, 3.61, 43.86], [2.11, 3.61, 41.06], [0.04, 2.41, 39.86], [2.11, 3.61, 36.77], [0.04, 2.41, 35.57], [0.04, 2.35, 32.77], [2.11, 3.62, 31.64], [-2.03, 3.62, 53.36], [4.19, 2.42, 52.16], [4.19, 2.41, 49.36], [-2.03, 3.61, 48.16], [4.19, 2.42, 45.06], [-2.03, 3.61, 43.86], [-2.03, 3.61, 41.06], [4.18, 2.41, 39.86], [-2.03, 3.61, 36.77], [4.18, 2.42, 35.59], [4.18, 2.42, 32.8], [-2.03, 3.62, 31.64], [4.19, 0.03, 53.36], [-2.03, 6.01, 52.16], [-2.03, 6.0, 49.36], [4.19, 0.02, 48.16], [-2.03, 6.01, 45.06], [4.19, 0.02, 43.86], [4.18, 0.02, 41.06], [-2.03, 6.0, 39.86], [4.18, 0.02, 36.77], [-2.04, 6.01, 35.57], [-2.1, 6.04, 32.77], [4.18, 0.02, 31.64], [0.04, 0.03, 53.36], [2.12, 6.01, 52.16], [2.11, 6.0, 49.36], [0.04, 0.02, 48.16], [2.11, 6.01, 45.06], [0.04, 0.02, 43.86], [0.04, 0.02, 41.06], [2.11, 6.0, 39.86], [0.04, 0.02, 36.77], [2.11, 6.01, 35.57], [2.17, 6.04, 32.77], [0.04, 0.03, 31.48]], "largest_force_eV_per_A": 0.046}, "notes_on_the_results": {"warnings": ["CdS's bare levels, and so the dipole, are those of its partly filled plane, and may be far from a real surface's. So may the line-up, where the crystals hardly bond."]}, "run_times": ["structure search with the learned potential PET-MAD and D3 (104 atoms): 207 s on 16 vCPUs (AMD EPYC).", "r²SCAN+rVV10 potentials and edges of a bulk crystal in our DFT code, 2 runs (2 to 8 atoms): 8 to 13 s each on 16 vCPUs (Intel Xeon).", "HSE06 band edges of a bulk crystal in our DFT code, 2 runs (2 to 8 atoms): 7 to 14 s each on 16 vCPUs (Intel Xeon).", "r²SCAN+rVV10 relaxation of a slab in our DFT code, 5 runs (48 to 104 atoms): 22 to 358 s each on 16 vCPUs (AMD EPYC, Intel Xeon).", "r²SCAN+rVV10 single point of a slab in our DFT code, 5 runs (48 to 104 atoms): 54 to 351 s each on 16 vCPUs (AMD EPYC, Intel Xeon)."]}